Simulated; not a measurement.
{"material": "Fd-3m MgAl₂O₄(100) on Fm-3m NiO(100)", "family": "junctions of semiconductors and insulators", "design": {"substrate": "NiO", "film": "MgAl2O4", "fit": 1}, "method": "One abrupt interface between two stoichiometric slabs in vacuum, at 0 K, with the film strained to the substrate. Indices are on the axes of each space group's standard setting. Each crystal was relaxed beforehand in r²SCAN+rVV10 in VASP. The learned potential PET-MAD ranked its faces and endings, and with D3 chose the arrangement, and but for magnetic metals and some other magnets set the film's thinning and inner displacements and each slab's far face, which DFT holds as they are. r²SCAN+rVV10 in our DFT code (PAW, 480 eV, dipole correction) relaxed up to 6 Å on each side of the interface, and the same atoms of each slab alone, for up to three pairs of endings. The values are those of the pair with the highest work of separation less the cost of its two cuts, which is the potential's less what the bare slabs gain in DFT. That pair's bare film is then compared, by its shape, with a table, made once beforehand, of the substrates that this library's calculations relaxed for the same cut of its face. Here the most like of them lies clearly above the lowest in a cell that tiles this one, of those with no more paired anions. So the film is also started from that lowest slab, strained to fit, and relaxed and run in the same way as the search's. It ends 0.83 J/m² lower, so the work of separation, the film's bare levels and the dipole are that film's. The field that carries the film's band edges to the interface in the joined cell is still fitted with the search's own film. Band edges are those of the unstrained bulk crystals in HSE06, plus any spin–orbit shift, lined up by the atoms' potentials in each slab's middle, and followed to the interface along any field there.", "check_against_measurements": {"summary": "The valence offsets were compared with published measurements on 103 pairs, whatever face was measured, and the conduction offsets on 40, many of them derived from measured gaps. They were 0.91 and 0.93 eV off (root mean square). Half of the valence offsets were within 0.38 eV, but 19 missed by over 1 eV, and the worst by 3.9 eV. Sorted afterwards, those with a face that is said to be made neutral by a partly filled plane, or with a warning of a field, did no better than predicting no change, and those with a gap of over 6 eV were about 1.2 eV off. The work and the dipole are unchecked. About a fifth of the library was added after this comparison: most of its magnets, ordered alloys and semimetals, every crystal of over 24 atoms, and those with Pr, Nd or a noble gas.", "properties": {"valence offset": {"bar": "missed, with a mean error in a change of 0.92 eV, against a bar of 0.35 and 1.76 for predicting no change", "least_change_taken_as_resolved": "0.95 eV"}, "conduction offset": {"bar": "missed, with a mean error in a change of 0.70 eV, against a bar of 0.35 and 1.42 for predicting no change", "least_change_taken_as_resolved": "0.95 eV"}}}, "known_limit": "Our DFT code often warns that a k-mesh, which is shifted off Γ, lacks the crystal's symmetry. For 107 bulk crystals with that warning, the HSE06 gaps were within 0.1 eV of VASP's. Its effect on the slabs is untested.", "warnings": ["HSE06 can miss a magnet's gap by over 1 eV. It makes those of iron(III)'s and chromium(III)'s oxides too wide, and those of manganese(II)'s compounds too narrow.", "Nothing tests how far the two crystals would react in time, or whether this interface could be grown. Other faces, endings or oxygen contents can give very different values."], "caution": "Some of these results are doubtful; see the notes after them.", "substrate": {"formula": "NiO", "space_group": "Fm-3m", "lattice_lengths_A": [4.149, 4.149, 4.149], "face": "(100)", "cells_in_the_ending": 1, "outer_planes_before_relaxing": "Ni₂O₂, Ni₂O₂ at 2.1 Å", "on_the_relaxed_bare_face": "each element's outermost atom lies at a depth of 0.0 Å for O and 0.0 Å for Ni", "space_group_note": "The group is that without the spins. The cell was relaxed in a magnetic order of lower symmetry.", "hse06_gap_eV": 4.62, "r2scan_rvv10_gap_without_spin_orbit_coupling_eV": 2.4, "spin_orbit_coupling_included": false, "bare_ionisation_energy_eV": 6.06, "bare_electron_affinity_eV": 1.44}, "film": {"formula": "MgAl2O4", "space_group": "Fd-3m", "lattice_lengths_A": [8.062, 8.062, 8.062], "face": "(100)", "cells_in_the_ending": 1, "outer_planes_before_relaxing": "AlO₂, Mg at 1.1 Å, Al₂O₄ at 2.1 Å (the cut goes through a plane of Al₂O₄, and leaves it partly filled, with AlO₂)", "on_the_relaxed_bare_face": "each element's outermost atom lies at a depth of 0.0 Å for O, 1.0 Å for Al and 1.2 Å for Mg", "note": "The lattice lengths are the unstrained crystal's, and the bare levels the strained film's.", "hse06_gap_eV": 7.27, "r2scan_rvv10_gap_without_spin_orbit_coupling_eV": 6.22, "spin_orbit_coupling_included": false, "bare_ionisation_energy_eV": 8.88, "bare_electron_affinity_eV": 1.61}, "fit": "1 cell of MgAl₂O₄(100) on 2 of NiO(100), with [01-1] along [01-1], in 34.4 Å² and 135 atoms; the film is strained by +3.0% and +2.8% in the plane and −3.2% along its normal", "values": {"valence_offset_eV": null, "conduction_offset_eV": null, "work_of_separation_J_per_m2": null, "shortest_distance_across_A": null, "interface_dipole_eV": null, "alignment": null}, "standard_errors": {}, "definitions": {"valence_offset_eV": "The film's valence edge less the substrate's.", "conduction_offset_eV": "The film's conduction edge less the substrate's.", "work_of_separation_J_per_m2": "The energy to part the interface into two relaxed slabs, with the film still strained.", "shortest_distance_across_A": "The shortest distance between an atom of the substrate and one of the film.", "interface_dipole_eV": "How far joining raises the film's levels against the substrate's, from where a common vacuum level puts them."}, "search": ["NiO ends, before relaxing and in one cell of its face, in Ni₂O₂, Ni₂O₂ at 2.1 Å", "MgAl₂O₄ ends, before relaxing and in one cell of its face, in AlO₂, Mg at 1.1 Å, Al₂O₄ at 2.1 Å (the cut goes through a plane of Al₂O₄, and leaves it partly filled, with AlO₂)", "the potential has no spin, and was given Mg in place of Ni"], "other_endings": [], "bonding": null, "magnetism": ["bulk NiO is antiferromagnetic, with 1.6 µB on Ni, which came lowest from 3 collinear starts in VASP's r²SCAN before it was relaxed, by 170 meV for each magnetic atom; longer and non-collinear orders weren't tried, and the real crystal's may differ", "in our DFT code's spheres, which differ from VASP's, its magnetic atoms nearest the interface have 1.5 to 1.6 µB on Ni, against 1.6 µB on Ni at the bare face; inside the slab they have 1.6 µB on Ni", "NiO's cells are counted as magnetic ones, and its slab's moments needn't cancel", "with spins started as in the bulk, the joined cell has 0.0 µB, and its parts 0.0"], "moments_of_the_structures_atoms_bohr_magnetons": [1.56, 0.06, -1.56, -0.06, 1.58, -0.03, -1.58, 0.03, 1.56, -0.0, -1.56, 0.0, 1.57, -0.0, -1.57, 0.0, 1.57, 0.0, -1.57, 0.0, 1.57, 0.0, -1.57, 0.0, 1.56, -0.01, -1.57, 0.0, 1.56, -0.01, -1.57, -0.05, 1.58, -0.05, -1.5, 0.06, 1.56, 0.06, -1.56, -0.06, 1.58, -0.03, -1.58, 0.03, 1.56, -0.0, -1.56, 0.0, 1.57, -0.0, -1.57, 0.0, 1.57, -0.0, -1.57, -0.0, 1.57, -0.0, -1.57, -0.0, 1.57, 0.02, -1.56, 0.01, 1.57, 0.05, -1.56, 0.01, 1.51, -0.06, -1.6, 0.03, -0.0, 0.0, -0.0, 0.0, -0.0, -0.0, -0.0, -0.0, 0.0, -0.0, -0.0, 0.0, 0.0, -0.0, -0.0, 0.0, -0.0, 0.0, 0.0, -0.0, 0.0, 0.0, 0.0, -0.0, -0.0, -0.0, -0.0, 0.0, -0.0, 0.0, -0.0, 0.0, -0.0, 0.0, -0.0, -0.0, -0.0, 0.0, 0.0, 0.0, 0.0, 0.0, 0.0, 0.0, 0.0, 0.0, 0.0, -0.0, -0.0, -0.0, -0.0, 0.0, -0.0, -0.0, -0.0, -0.0, -0.0, 0.0, 0.0, 0.0, -0.04, 0.0, 0.05], "structure": {"cell_A": [[0.0, 5.862, 0.0], [-5.873, 0.0, 0.0], [0.0, 0.0, 50.4]], "symbols": "Ni O Ni O Ni O Ni O Ni O Ni O Ni O Ni O Ni O Ni O Ni O Ni O Ni O Ni O Ni O Ni O Ni O Ni O Ni O Ni O Ni O Ni O Ni O Ni O Ni O Ni O Ni O Ni O Ni O Ni O Ni O Ni O Ni O Ni O Ni O Ni O O Al O Mg O O Al Al O O Mg O O Al Al O O Mg O O Al Al O O Mg O O Al Al O O Mg O O Al Al O O Mg O O Al Al O O Mg O O Al Al O O Mg O O Al Al O O Mg O Al O", "substrate_atoms": 72, "positions_from_the_learned_potential_A": [[-2.94, 5.84, 6.7], [-1.47, 1.44, 6.69], [-2.94, 2.91, 6.7], [-1.47, 4.37, 6.69], [-1.47, 1.44, 8.8], [-2.94, 2.91, 8.82], [-1.47, 4.37, 8.8], [-2.94, 5.84, 8.82], [-2.94, 2.91, 10.9], [-1.47, 4.37, 10.92], [-2.94, 5.84, 10.9], [-1.47, 1.44, 10.92], [-1.47, 4.37, 13.01], [-2.94, 5.84, 13.01], [-1.47, 1.44, 13.01], [-2.94, 2.91, 13.01], [-2.94, 5.84, 15.08], [-1.47, 1.45, 15.08], [-2.94, 2.91, 15.08], [-1.47, 4.38, 15.08], [-1.47, 1.45, 17.16], [-2.94, 2.92, 17.16], [-1.47, 4.38, 17.16], [-2.94, 5.85, 17.16], [-2.94, 2.92, 19.27], [-1.47, 4.38, 19.24], [-2.94, 5.85, 19.28], [-1.47, 1.45, 19.25], [-1.46, 4.37, 21.39], [-2.95, 5.83, 21.37], [-1.46, 1.46, 21.38], [-2.95, 2.93, 21.35], [-2.89, 0.03, 23.63], [-1.46, 1.46, 23.46], [-2.9, 2.89, 23.38], [-1.45, 4.37, 23.43], [-0.0, 5.84, 6.7], [-4.41, 1.44, 6.69], [-0.0, 2.91, 6.7], [-4.41, 4.37, 6.69], [-4.41, 1.44, 8.8], [-0.0, 2.91, 8.82], [-4.41, 4.37, 8.8], [-0.0, 5.84, 8.82], [-0.0, 2.91, 10.9], [-4.41, 4.37, 10.92], [-0.0, 5.84, 10.9], [-4.41, 1.44, 10.92], [-4.4, 4.37, 13.01], [-5.87, 5.84, 13.01], [-4.4, 1.44, 13.01], [-5.87, 2.91, 13.01], [-5.87, 5.84, 15.08], [-4.4, 1.45, 15.08], [-5.87, 2.91, 15.08], [-4.4, 4.38, 15.08], [-4.4, 1.45, 17.16], [-5.87, 2.92, 17.16], [-4.4, 4.38, 17.16], [-5.87, 5.85, 17.16], [-5.87, 2.92, 19.27], [-4.4, 4.38, 19.24], [-5.87, 5.85, 19.27], [-4.4, 1.45, 19.24], [-4.41, 4.38, 21.35], [-5.86, 5.84, 21.35], [-4.41, 1.46, 21.39], [-5.86, 2.93, 21.32], [-0.03, 0.02, 23.4], [-4.41, 1.46, 23.42], [-0.04, 2.86, 23.79], [-4.42, 4.37, 23.74], [-4.5, 2.01, 43.71], [-5.84, 2.74, 43.09], [-1.56, 3.31, 43.19], [-2.98, 1.9, 42.61], [-0.04, 5.64, 41.5], [-5.71, 3.18, 41.36], [-1.51, 4.44, 41.48], [-4.44, 4.59, 41.18], [-3.05, 3.29, 41.21], [-2.95, 5.82, 41.44], [-5.81, 1.44, 40.39], [-4.19, 4.61, 39.39], [-1.65, 4.53, 39.52], [-2.87, 0.16, 39.43], [-2.91, 3.07, 39.39], [-1.61, 1.59, 39.36], [-4.17, 1.58, 39.33], [-0.01, 4.52, 38.42], [-2.89, 2.87, 37.53], [-2.89, 0.32, 37.52], [-4.36, 1.59, 37.46], [-1.42, 1.59, 37.46], [-5.83, 0.32, 37.39], [-5.83, 2.87, 37.39], [-2.89, 4.53, 36.48], [-1.24, 1.59, 35.58], [-4.55, 1.59, 35.58], [-5.83, 3.06, 35.51], [-5.83, 0.13, 35.51], [-4.55, 4.53, 35.44], [-1.24, 4.53, 35.44], [-2.89, 1.59, 34.53], [-5.83, 5.8, 33.63], [-5.83, 3.25, 33.62], [-1.42, 4.53, 33.56], [-4.36, 4.53, 33.56], [-2.89, 3.25, 33.49], [-2.89, 5.8, 33.49], [-5.83, 1.59, 32.58], [-4.17, 4.53, 31.68], [-1.61, 4.53, 31.68], [-2.89, 0.13, 31.61], [-2.89, 3.06, 31.61], [-1.61, 1.59, 31.54], [-4.17, 1.59, 31.54], [-5.83, 4.49, 30.66], [-2.89, 2.86, 29.72], [-2.88, 0.32, 29.68], [-4.37, 1.62, 29.68], [-1.41, 1.62, 29.68], [-5.82, 0.33, 29.7], [-5.82, 2.87, 29.55], [-2.85, 4.47, 28.66], [-1.21, 1.53, 27.74], [-4.57, 1.53, 27.8], [-5.87, 3.05, 27.57], [-5.84, 0.06, 27.92], [-4.52, 4.63, 27.55], [-1.14, 4.56, 27.73], [-2.91, 0.99, 26.98], [-5.51, 3.13, 25.79], [-4.35, 4.44, 25.63], [-3.15, 5.68, 25.57]], "relaxed_positions_A": [[-2.94, 5.84, 6.7], [-1.47, 1.44, 6.69], [-2.94, 2.91, 6.7], [-1.47, 4.37, 6.69], [-1.47, 1.44, 8.8], [-2.94, 2.91, 8.82], [-1.47, 4.37, 8.8], [-2.94, 5.84, 8.82], [-2.94, 2.91, 10.9], [-1.47, 4.37, 10.92], [-2.94, 5.84, 10.9], [-1.47, 1.44, 10.92], [-1.47, 4.37, 13.01], [-2.94, 5.84, 13.01], [-1.47, 1.44, 13.01], [-2.94, 2.91, 13.01], [-2.94, 5.84, 15.08], [-1.47, 1.45, 15.08], [-2.94, 2.91, 15.08], [-1.47, 4.38, 15.08], [-1.47, 1.45, 17.16], [-2.94, 2.92, 17.16], [-1.47, 4.38, 17.16], [-2.94, 5.85, 17.16], [-2.94, 2.92, 19.25], [-1.47, 4.38, 19.24], [-2.94, 5.85, 19.26], [-1.47, 1.45, 19.25], [-1.46, 4.38, 21.35], [-2.94, 5.84, 21.35], [-1.46, 1.46, 21.34], [-2.95, 2.93, 21.33], [-2.92, 0.01, 23.49], [-1.46, 1.46, 23.39], [-2.89, 2.89, 23.35], [-1.46, 4.37, 23.37], [-0.0, 5.84, 6.7], [-4.41, 1.44, 6.69], [-0.0, 2.91, 6.7], [-4.41, 4.37, 6.69], [-4.41, 1.44, 8.8], [-0.0, 2.91, 8.82], [-4.41, 4.37, 8.8], [-0.0, 5.84, 8.82], [-0.0, 2.91, 10.9], [-4.41, 4.37, 10.92], [-0.0, 5.84, 10.9], [-4.41, 1.44, 10.92], [-4.4, 4.37, 13.01], [-5.87, 5.84, 13.01], [-4.4, 1.44, 13.01], [-5.87, 2.91, 13.01], [-5.87, 5.84, 15.08], [-4.4, 1.45, 15.08], [-5.87, 2.91, 15.08], [-4.4, 4.38, 15.08], [-4.4, 1.45, 17.16], [-5.87, 2.92, 17.16], [-4.4, 4.38, 17.16], [-5.87, 5.85, 17.16], [-5.87, 2.92, 19.26], [-4.4, 4.38, 19.26], [-5.87, 5.85, 19.25], [-4.4, 1.45, 19.24], [-4.41, 4.39, 21.35], [-5.86, 5.83, 21.34], [-4.41, 1.46, 21.35], [-5.87, 2.93, 21.34], [-0.05, 0.04, 23.36], [-4.4, 1.46, 23.36], [-0.01, 2.88, 23.61], [-4.43, 4.37, 23.62], [-4.5, 2.02, 43.62], [-5.84, 2.75, 43.0], [-1.56, 3.32, 43.1], [-2.98, 1.91, 42.52], [-0.04, 5.66, 41.41], [-5.71, 3.2, 41.27], [-1.51, 4.45, 41.39], [-4.44, 4.6, 41.09], [-3.05, 3.3, 41.12], [-2.95, 5.83, 41.35], [-5.81, 1.45, 40.3], [-4.19, 4.62, 39.29], [-1.65, 4.54, 39.43], [-2.87, 0.17, 39.34], [-2.91, 3.08, 39.3], [-1.61, 1.6, 39.27], [-4.17, 1.6, 39.24], [-0.01, 4.53, 38.33], [-2.89, 2.88, 37.43], [-2.89, 0.33, 37.43], [-4.36, 1.61, 37.37], [-1.42, 1.61, 37.37], [-5.83, 0.33, 37.3], [-5.83, 2.88, 37.3], [-2.89, 4.54, 36.39], [-1.24, 1.61, 35.48], [-4.55, 1.61, 35.48], [-5.83, 3.07, 35.42], [-5.83, 0.14, 35.42], [-4.55, 4.54, 35.35], [-1.24, 4.54, 35.35], [-2.89, 1.61, 34.44], [-5.83, 5.82, 33.53], [-5.83, 3.26, 33.53], [-1.42, 4.54, 33.47], [-4.36, 4.54, 33.47], [-2.89, 3.26, 33.4], [-2.89, 5.82, 33.4], [-5.83, 1.61, 32.49], [-4.17, 4.54, 31.58], [-1.61, 4.54, 31.58], [-2.89, 0.14, 31.52], [-2.89, 3.07, 31.52], [-1.61, 1.61, 31.45], [-4.17, 1.61, 31.45], [-5.83, 4.49, 30.55], [-2.89, 2.88, 29.62], [-2.88, 0.32, 29.62], [-4.36, 1.62, 29.57], [-1.42, 1.62, 29.57], [-5.82, 0.33, 29.59], [-5.82, 2.86, 29.46], [-2.85, 4.52, 28.53], [-1.23, 1.53, 27.63], [-4.56, 1.52, 27.7], [-5.86, 3.05, 27.46], [-5.84, 0.05, 27.81], [-4.53, 4.61, 27.43], [-1.13, 4.53, 27.63], [-2.92, 1.17, 26.69], [-5.47, 3.09, 25.66], [-4.36, 4.44, 25.5], [-3.15, 5.67, 25.45]], "largest_force_eV_per_A": 0.043}, "notes_on_the_results": {"warnings": ["MgAl₂O₄'s bare levels, and so the dipole, are those of its partly filled plane, and may be far from a real surface's. So may the line-up, where the crystals hardly bond.", "Alone, the slab of MgAl₂O₄ has rearranged, moving an atom of O by 2.8 Å. Its bare levels are that slab's, and the work is measured against it.", "The joined cell is the search's own, and wasn't started again from the lower bare film, so it may not be the lowest. A lower one would have a higher work, and could have another line-up and dipole.", "The comparison with measurements had each search's own bare slabs and joined cell, so it doesn't test a work that is found this way."], "why_null": "Values of valence_offset_eV, conduction_offset_eV, work_of_separation_J_per_m2, shortest_distance_across_A, interface_dipole_eV, alignment and bonding that aren't known to be sound are left out."}, "run_times": ["structure search with the learned potential PET-MAD and D3 (135 atoms): 319 s on 16 vCPUs (AMD EPYC).", "r²SCAN+rVV10 potentials and edges of a bulk crystal in our DFT code, 2 runs (4 to 14 atoms): 4 to 7 s each on 16 vCPUs (AMD EPYC).", "HSE06 band edges of a bulk crystal in our DFT code, 2 runs (4 to 14 atoms): 9 to 11 s each on 16 vCPUs (AMD EPYC, Intel Xeon).", "r²SCAN+rVV10 relaxation of a slab in our DFT code, 4 runs (63 to 135 atoms): 66 to 3,863 s each on 16 vCPUs (Intel Xeon).", "r²SCAN+rVV10 single point of a slab in our DFT code, 3 runs (63 to 135 atoms): 24 to 259 s each on 16 vCPUs (Intel Xeon).", "r²SCAN+rVV10 relaxation of the film that starts from the table's slab in our DFT code (63 atoms): 191 s on 16 vCPUs (Intel Xeon).", "r²SCAN+rVV10 single point of the film that starts from the table's slab in our DFT code (63 atoms): 65 s on 16 vCPUs (Intel Xeon).", "HSE06 band edges of NiO, at listed points and over the zone, in our DFT code (4 atoms): 10 s on 16 vCPUs (AMD EPYC).", "HSE06 band edges of MgAl₂O₄, at listed points and over the zone, in our DFT code (14 atoms): 17 s on 16 vCPUs (AMD EPYC)."]}